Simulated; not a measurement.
{"series": "The ideal strength of wurtzite crystals in tension along [2 -1 -1 3]", "what_changes": "the crystal", "about": "These values are gathered from the members' own records, and the series may have further members that aren't given here. A pair of members is compared in the methods that have both. The methods disagree on it if two put it in opposite orders, each by more than any stated margin, and it's otherwise too close to tell if one is within that margin. Signs are counted likewise. A percentage is null where the mean size is within the margin. Agreement between methods doesn't show that they're right.", "quantities": [{"quantity": "the peak stress, in GPa", "methods_and_checks": ["The ideal strength is the first peak of the true stress against the engineering strain, along a path that keeps the cell's periodicity and the symmetry that the load leaves. It is an upper bound for a crystal with no defects, and real ones usually fail far below it. Each functional followed its own path in VASP 6.6.1 (a patched build), but any value of HSE06's is an estimate from a single point. On the cases calculated so far, the main method missed its check against published measurements, most of them taken from abstracts or at second hand: the limit in tension should be at least the strength of the best whiskers, nanowires and sheets, and was 2.4 times that at the median of 31 axes. But it was over 10% below in 5, mostly fcc metals along [1 1 0], whose measurements are themselves doubtful. Over all, the order was right in 84% of the pairs whose measurements differ by over 30%."], "members": [{"member": "wurtzite AlN", "r2SCAN": 47.4, "PBEsol": 41.8, "RPBE": 40.3, "HSE06": 46.6}, {"member": "wurtzite ZnO", "r2SCAN": 20.2, "PBEsol": 20.0, "RPBE": 17.8, "HSE06": 22.8}, {"member": "wurtzite GaN", "r2SCAN": 37.6, "PBEsol": 35.9, "RPBE": 29.5, "HSE06": 38.7}], "agreement": {"margin": 0.2, "all methods": {"on_each_member's_sign": {"agree": 3, "disagree": 0}, "on_each_pair's_order": {"agree": 3, "disagree": 0}}, "PBEsol against r2SCAN": {"on_each_member's_sign": {"agree": 3, "disagree": 0}, "on_each_pair's_order": {"agree": 3, "disagree": 0}, "mean_difference": -2.5, "mean_absolute_difference_as_percent_of_the_mean_size": 7.1, "mean_absolute_difference_in_changes_between_members_as_percent_of_their_mean_size": 19.9}, "RPBE against r2SCAN": {"on_each_member's_sign": {"agree": 3, "disagree": 0}, "on_each_pair's_order": {"agree": 3, "disagree": 0}, "mean_difference": -5.87, "mean_absolute_difference_as_percent_of_the_mean_size": 16.7, "mean_absolute_difference_in_changes_between_members_as_percent_of_their_mean_size": 21.0}, "HSE06 against r2SCAN": {"on_each_member's_sign": {"agree": 3, "disagree": 0}, "on_each_pair's_order": {"agree": 3, "disagree": 0}, "mean_difference": 0.967, "mean_absolute_difference_as_percent_of_the_mean_size": 4.3, "mean_absolute_difference_in_changes_between_members_as_percent_of_their_mean_size": 12.5}}}, {"quantity": "the strain at the peak, in per cent", "methods_and_checks": ["The ideal strength is the first peak of the true stress against the engineering strain, along a path that keeps the cell's periodicity and the symmetry that the load leaves. It is an upper bound for a crystal with no defects, and real ones usually fail far below it. Each functional followed its own path in VASP 6.6.1 (a patched build), but any value of HSE06's is an estimate from a single point. On the cases calculated so far, the main method missed its check against published measurements, most of them taken from abstracts or at second hand: the limit in tension should be at least the strength of the best whiskers, nanowires and sheets, and was 2.4 times that at the median of 31 axes. But it was over 10% below in 5, mostly fcc metals along [1 1 0], whose measurements are themselves doubtful. Over all, the order was right in 84% of the pairs whose measurements differ by over 30%."], "members": [{"member": "wurtzite AlN", "r2SCAN": 24.2, "PBEsol": 22.5, "RPBE": 22.5}, {"member": "wurtzite ZnO", "r2SCAN": 20.0, "PBEsol": 19.2, "RPBE": 20.0}, {"member": "wurtzite GaN", "r2SCAN": 20.0, "PBEsol": 20.0, "RPBE": 17.5}], "agreement": {"margin": 2.0, "all methods": {"on_each_member's_sign": {"agree": 3, "disagree": 0}, "on_each_pair's_order": {"agree": 2, "disagree": 0, "too_close_to_tell": 1}}, "PBEsol against r2SCAN": {"on_each_member's_sign": {"agree": 3, "disagree": 0}, "on_each_pair's_order": {"agree": 2, "disagree": 0, "too_close_to_tell": 1}, "mean_difference": -0.833, "mean_absolute_difference_as_percent_of_the_mean_size": 3.9, "mean_absolute_difference_in_changes_between_members_as_percent_of_their_mean_size": 40.5}, "RPBE against r2SCAN": {"on_each_member's_sign": {"agree": 3, "disagree": 0}, "on_each_pair's_order": {"agree": 2, "disagree": 0, "too_close_to_tell": 1}, "mean_difference": -1.4, "mean_absolute_difference_as_percent_of_the_mean_size": 6.5, "mean_absolute_difference_in_changes_between_members_as_percent_of_their_mean_size": 59.5}}}]}